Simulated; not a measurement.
{"formula": "La2Ge3", "space_group": "P-1", "property": "orbital make-up of the electronic states", "method": {"name": "r²SCAN, with Löwdin's projections of the states", "program": "our DFT code", "known_error": "In our tests on 61 crystals, our DFT code and VASP agreed within 0.05 eV on a centre and 1 point on a share nine times in ten, but another choice of orbitals often changes a share by 10 to 60% of itself, and typically moves a centre by 0.1 eV, or by 0.3 for an early metal's d and 0.7 for a metal's p."}, "notes": ["Our DFT code projects the states on free atoms' orbitals, made orthogonal by Löwdin's method, and our own script averages over energy, so counts and shares are approximate.", "A shell's centre is the mean energy of the middle 80% of its filled states, over all its element's atoms, and its marks are the means around their 10% and 90% points. Its count includes its share of the bonds, so a formally empty shell has one too.", "Energies are from the Fermi level, and states are counted down to −12 eV, or −17 for La 5d, Ge 4s and Ge 4p. A shell may have gaps between its marks, so its centre is a mean and needn't be a level. Weight in a distant band can pull a mark far out, and the centre too.", "Densities of states are of both spins, and are converged to about 5%, except beside narrow peaks and in dips. Those at the Fermi level are averaged over about 0.1 eV, so beside a steep edge they take in its tail.", "The rest of the states lies in shells that aren't named, such as most elements' outer s, or in no orbital, as between the atoms. Most metals' empty p shells aren't projected on, so their neighbours' counts and shares take in part of that weight.", "The d shell of La is wide enough to take in part of the neighbours' states, so its weight in the filled states and at the Fermi level can be too high.", "The f shell of La is empty in the free atom, so its count is mixed in from other states, and its weight in the filled states and at the Fermi level depends much on the projection."], "caution": "The crystal's structure or ground state is in some doubt; see the notes after the results.", "values": {"filled_shells": {"La 5d": {"electrons_per_atom": 2.1, "centre_eV": -2.32, "lower_mark_eV": -7.6, "upper_mark_eV": -0.5}, "La 4f": {"electrons_per_atom": 0.2, "centre_eV": -1.49, "lower_mark_eV": -5.0, "upper_mark_eV": -0.3}, "Ge 4s": {"electrons_per_atom": 1.4, "centre_eV": -8.22, "lower_mark_eV": -10.7, "upper_mark_eV": -4.9}, "Ge 4p": {"electrons_per_atom": 2.7, "centre_eV": -2.4, "lower_mark_eV": -6.3, "upper_mark_eV": -0.8}}, "states_at_the_fermi_level_per_eV_per_atom": 0.43, "mean_states_per_eV_per_atom_in_ranges_from_the_fermi_level": {"−1.5 to 0 eV": 0.58, "−0.3 to 0 eV": 0.34, "0 to 0.3 eV": 0.47, "0 to 1.5 eV": 0.59}, "shares_at_the_fermi_level_percent": {"La 5d": 55, "Ge 4p": 31, "La 4f": 7, "Ge 4s": 3, "the rest": 4}, "states_at_the_fermi_level_per_eV_per_atom_of_its_element": {"La 5d": 0.59, "La 4f": 0.073, "Ge 4s": 0.022, "Ge 4p": 0.23}}, "structure": {"cell": {"a": 6.12, "b": 8.483, "c": 10.577, "alpha": 108.82, "beta": 96.87, "gamma": 99.42}, "sites": [["La", "2i", 0.0427, 0.2446, 0.4533], ["La", "2i", 0.1379, 0.2438, 0.8717], ["La", "2i", 0.3202, 0.5449, 0.2452], ["La", "2i", 0.4337, 0.0738, 0.1679], ["Ge", "2i", 0.0624, 0.8307, 0.875], ["Ge", "2i", 0.1885, 0.5537, 0.7276], ["Ge", "2i", 0.2399, 0.9143, 0.3724], ["Ge", "2i", 0.3316, 0.6702, 0.9859], ["Ge", "2i", 0.349, 0.0897, 0.6262], ["Ge", "2i", 0.4307, 0.6336, 0.5599]], "relaxed_in": "r²SCAN", "starting_structure": "a guess, made by putting other elements into another crystal's structure, and relaxing or resizing it with learned potentials"}, "ground_state": {"method": "r²SCAN", "program": "our DFT code", "energy_above_hull_meV_per_atom": 14, "magnetic_order": "none"}, "notes_on_the_results": {"notes": ["Within 1.5 eV of the Fermi level the density of states, per eV and atom and averaged over about 0.1 eV, is highest (1.06) at the upper end of that range. Within 1.5 eV of the Fermi level it is lowest (0.31) at −0.20 eV.", "The remaining notes are on the crystal's structure and ground state.", "Learned potentials relaxed some other structures of this formula and put them higher, and DFT didn't calculate them, so one may still be lower."]}, "run_times": {"this_property": ["Our DFT code, r²SCAN single point with density of states (20 atoms, 120 k-points, 693-point k-mesh for the density of states): 8.6 min on 16 vCPUs (Intel Xeon)."]}}